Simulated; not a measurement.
{"formula": "RaSr3Ti4O12", "space_group": "P4/mmm", "property": "Bader charges", "method": {"name": "r²SCAN, with Bader's analysis of the density", "program": "our DFT code", "known_error": "In our tests on over 100 crystals, our DFT code's and VASP's mean charges of an element differed by 0.01 e in the median, and by about 0.3 e at most, in perchlorates, where our DFT code's match a calculation with all the electrons."}, "notes": ["Sites are numbered by element in the order of the structure's list, and are given only where an element's atoms differ by 0.05 e or more.", "A Bader charge is not an oxidation state: in a salt it's usually smaller, and in an alloy it also counts how the atoms share the space.", "Our own script averages the atoms' charges, and gives any maximum of the density on a bond between two like atoms of a non-metal or metalloid to those atoms.", "The values leave out spin–orbit coupling.", "The remaining notes are on the crystal's structure and ground state.", "Nearly all the compounds of Ra from which the hull is built are copies of like elements' compounds, so a missing competing phase is likelier than usual.", "The gap in r²SCAN is typically 20 to 30% too narrow, by our tests."], "structure": {"cell": {"a": 3.944, "c": 15.784}, "sites": [["Ra", "1a", 0, 0, 0], ["Sr", "1b", 0, 0, 0.5], ["Sr", "2g", 0, 0, 0.2539], ["Ti", "2h", 0.5, 0.5, 0.1315], ["Ti", "2h", 0.5, 0.5, 0.377], ["O", "1c", 0.5, 0.5, 0], ["O", "1d", 0.5, 0.5, 0.5], ["O", "2h", 0.5, 0.5, 0.2538], ["O", "4i", 0, 0.5, 0.1338], ["O", "4i", 0, 0.5, 0.3771]], "relaxed_in": "r²SCAN", "starting_structure": "a guess, made by putting other elements into another crystal's structure, with its cell estimated from like compounds, by learned potentials and a fit to DFT's volumes"}, "values": {"mean_charges_e": {"Ra": 1.6, "Sr": 1.63, "Ti": 2.33, "O": -1.32}, "charges_of_unlike_sites_e": {"O1": -1.36, "O2": -1.31, "O3": -1.3, "O4": -1.31, "O5": -1.33}, "mean_basin_volumes_Å3": {"Ra": 22.1, "Sr": 15.6, "Ti": 6.8, "O": 12.5}}, "ground_state": {"method": "r²SCAN", "program": "our DFT code", "energy_above_hull_meV_per_atom": 11, "magnetic_order": "none"}, "run_times": {"this_property": ["Our DFT code, r²SCAN single point with Bader charges (20 atoms, 196 k-points): 38 s on 4 vCPUs (Intel Xeon)."]}}